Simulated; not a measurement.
{"formula": "Mg2Pd2In", "space_group": "Fdd2", "property": "Bader charges", "method": {"name": "r²SCAN, with Bader's analysis of the density", "program": "our DFT code", "known_error": "In our tests on over 100 crystals, our DFT code's and VASP's mean charges of an element differed by 0.01 e in the median, and by about 0.3 e at most, in perchlorates, where our DFT code's match a calculation with all the electrons."}, "notes": ["A Bader charge is not an oxidation state: in a salt it's usually smaller, and in an alloy it also counts how the atoms share the space.", "Our own script averages the atoms' charges, and gives any maximum of the density on a bond between two like atoms of a non-metal or metalloid to those atoms.", "Electrons between the atoms, as in an electride, count as an atom's unless the density has a maximum there."], "caution": "The crystal's structure or ground state is in some doubt; see the notes after the results.", "structure": {"cell": {"a": 9.899, "b": 13.768, "c": 5.261}, "sites": [["Mg", "16b", 0.0584, 0.2033, 0], ["Pd", "16b", 0.0628, 0.1142, 0.5462], ["In", "8a", 0, 0, 0.1513]], "relaxed_in": "r²SCAN", "starting_structure": "a guess, made by putting other elements into a known structure and scaling its cell"}, "values": {"mean_charges_e": {"Mg": 1.56, "Pd": -1.4, "In": -0.33}, "mean_basin_volumes_Å3": {"Mg": 6.3, "Pd": 26.1, "In": 24.8}}, "ground_state": {"method": "r²SCAN", "program": "our DFT code", "energy_above_hull_meV_per_atom": 95, "magnetic_order": "none"}, "notes_on_the_results": {"notes": ["The remaining notes are on the crystal's structure and ground state.", "The crystal's relaxation moved far from the starting structure.", "Another structure of this formula, one built by analogy with a form of Ca₂Pd₂In, in space group R-3m, lies 66 meV per atom below the crystal."]}, "run_times": {"this_property": ["Our DFT code, r²SCAN single point with Bader charges (10 atoms, 500 k-points): 93 s on 4 vCPUs (Intel Xeon)."]}}